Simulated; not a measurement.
{"series": "Adsorption of the hydrides of Si, P, S and Cl on bare monoclinic HfO₂(-111)", "what_changes": "the element", "about": "These values are gathered from the members' own records, and the series may have further members that aren't given here. A pair of members is compared in the methods that have both. The methods disagree on it if two put it in opposite orders, each by more than any stated margin, and it's otherwise too close to tell if one is within that margin. Signs are counted likewise. A percentage is null where the mean size is within the margin. Agreement between methods doesn't show that they're right.", "quantities": [{"quantity": "adsorption energy, in eV", "methods_and_checks": ["Plane-wave PAW DFT, with one adsorbate in a periodic slab's cell. A learned potential proposed the poses, r²SCAN+rVV10 relaxed the best, and the other functionals took its lowest structure, which they relaxed again on metals and left as it was elsewhere, so another form may be lower in them. Each value is for the lowest structure found in which the adsorbate stays whole, counted from the clean slab and the free adsorbate, and is negative for binding. A member that reacted in every start, or in effect in its lowest structure, is missing. Reactions weren't searched for and no barrier was calculated, so a member with no remark on a lower product may be only metastable too. Members can also differ in their cell, as each one's coverage shows, and unlike surfaces in their slab's thickness and in how fully they're ended."], "members": [{"member": "SiH4", "note": "0.8 per nm²; Si bonded to the surface's O at 1.73 Å; the search also met a lower product of a reaction, at -0.92 eV in r²SCAN+rVV10; its class is unchecked against measurements", "r²SCAN+rVV10": -0.8, "rev-vdW-DF2": -0.51, "RPBE-D3": -0.36, "HSE06-D3": -0.94, "ωB97M-V": -0.79}, {"member": "PH3", "note": "0.8 per nm²; P bonded to the surface's Hf at 2.83 Å; its class is unchecked against measurements", "r²SCAN+rVV10": -0.77, "rev-vdW-DF2": -0.68, "RPBE-D3": -0.65, "HSE06-D3": -0.86, "ωB97M-V": -0.76}, {"member": "H2S", "note": "0.8 per nm²; S bonded to the surface's Hf at 2.80 Å, hydrogen-bonded; the search also met a lower product of a reaction, at -1.61 eV in r²SCAN+rVV10; its class is unchecked against measurements", "r²SCAN+rVV10": -0.9, "rev-vdW-DF2": -0.8, "RPBE-D3": -0.73, "HSE06-D3": -0.94, "ωB97M-V": -0.85}], "agreement": {"margin": 0.05, "all methods": {"on_each_member's_sign": {"agree": 3, "disagree": 0}, "on_each_pair's_order": {"agree": 1, "disagree": 1, "too_close_to_tell": 1}}, "rev-vdW-DF2 against r²SCAN+rVV10": {"on_each_member's_sign": {"agree": 3, "disagree": 0}, "on_each_pair's_order": {"agree": 2, "disagree": 0, "too_close_to_tell": 1}, "mean_difference": 0.16, "mean_absolute_difference_as_percent_of_the_mean_size": 19.4, "mean_absolute_difference_in_changes_between_members_as_percent_of_their_mean_size": 153.8}, "RPBE-D3 against r²SCAN+rVV10": {"on_each_member's_sign": {"agree": 3, "disagree": 0}, "on_each_pair's_order": {"agree": 2, "disagree": 0, "too_close_to_tell": 1}, "mean_difference": 0.243, "mean_absolute_difference_as_percent_of_the_mean_size": 29.6, "mean_absolute_difference_in_changes_between_members_as_percent_of_their_mean_size": 246.2}, "HSE06-D3 against r²SCAN+rVV10": {"on_each_member's_sign": {"agree": 3, "disagree": 0}, "on_each_pair's_order": {"agree": 1, "disagree": 0, "too_close_to_tell": 2}, "mean_difference": -0.09, "mean_absolute_difference_as_percent_of_the_mean_size": 10.9, "mean_absolute_difference_in_changes_between_members_as_percent_of_their_mean_size": 76.9}, "ωB97M-V against r²SCAN+rVV10": {"on_each_member's_sign": {"agree": 3, "disagree": 0}, "on_each_pair's_order": {"agree": 2, "disagree": 0, "too_close_to_tell": 1}, "mean_difference": 0.0233, "mean_absolute_difference_as_percent_of_the_mean_size": 2.8, "mean_absolute_difference_in_changes_between_members_as_percent_of_their_mean_size": 30.8}}}]}